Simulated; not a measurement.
{"material": "C2/c Cu₆Sn₅(001) on P-4m2 HgCdTe₂(100) [zincblende (110)]", "family": "metals on semiconductors and insulators", "design": {"substrate": "HgCdTe2", "film": "Cu6Sn5", "fit": 1}, "method": "One abrupt interface between two stoichiometric slabs in vacuum, at 0 K, with the film strained to the substrate. Indices are on the axes of each space group's standard setting. Each crystal was relaxed beforehand in r²SCAN+rVV10 in VASP. The learned potential PET-MAD ranked its faces and endings, and with D3 chose the arrangement, and but for magnetic metals and some other magnets set the film's thinning and inner displacements and each slab's far face, which DFT holds as they are. r²SCAN+rVV10 in our DFT code (PAW, 480 eV, dipole correction) relaxed up to 6 Å on each side of the interface, and the same atoms of each slab alone, for up to three pairs of endings. The values are those of the pair with the highest work of separation less the cost of its two cuts, which is the potential's less what the bare slabs gain in DFT. Band edges are those of the unstrained bulk crystals in HSE06, plus any spin–orbit shift from r²SCAN in VASP, lined up by the atoms' potentials in each slab's middle, and followed to the interface along any field there.", "check_against_measurements": {"summary": "The barriers were compared with published measurements on 249 pairs, whatever face was measured and with a pair's two barriers related by its measured gap, and were 0.45 eV off for electrons and 0.53 for holes (root mean square), with the largest misses on wide gaps. Their differences between two substrates under one metal beat predicting none, though for electrons only narrowly without the gaps of over 5 eV, but those between two metals on one substrate didn't: they were 0.44 eV off against 0.38, though 70% of those measured at 0.2 eV or more had the right sign. The works were compared with those of 62 pairs, mostly from liquid drops on ceramics or glass and then raised by 28% (the median by which the solid metals' calculated surface energies exceed their liquids' measured surface tensions), and were 0.76 J/m² too high on average, most of all on nitrides, SiC and diamond, and their differences were worse than predicting none (1.04 against 0.54 J/m²). The dipole is unchecked. Where two metals' barriers were calculated to differ by 0.65 eV or more, the measured difference was typically a third of that, so a ranking of metals is the calculation's, and may not hold in real contacts. The 25 electron barriers that were calculated at 0.6 eV or less, with 1.5 eV or more for holes, were 0.5 eV too low on average. About a fifth of the library was added after this comparison: most of its magnets, ordered alloys and semimetals, every crystal of over 24 atoms, and those with Pr, Nd or a noble gas. Eleven electron barriers with those metals, seven of them Cr's, were then 0.77 eV off, or 0.43 without Cr on BN, which was 2.2 eV too low. Three more were stopped unfinished.", "properties": {"electron barrier": {"bar": "missed, with an error in a change of substrate of 0.63 eV, against a bar of 0.40 and 1.31 for predicting no change", "least_change_taken_as_resolved": "0.65 eV"}, "hole barrier": {"bar": "missed, with an error in a change of substrate of 0.80 eV, against a bar of 0.40 and 1.71 for predicting no change", "least_change_taken_as_resolved": "0.8 eV"}}, "failed": {"a barrier's change between two metals on one substrate": "an error of 0.44 eV, against a bar of 0.40 and 0.38 for predicting no change", "work of separation": "an error in a change of 1.04 J/m², against a bar of 0.45 and 0.54 for predicting no change"}}, "known_limit": "Against measurements of liquid metals on crystals with a gap, this method's works of separation did worse than predicting no change. They are those of ideal, clean faces, and can be many times the measured ones, above all on diamond, SiC and nitrides.", "warnings": ["Spin–orbit coupling may close or invert HgCdTe₂'s gap, which these edges don't allow for, so they may be out by a few tenths of an eV.", "Under this face, HgCdTe₂'s ordered cell has planes with unlike shares of Hg and Cd, where a random alloy's are alike. So its bare levels and the values belong to this ordering and ending, and needn't be the alloy's.", "HgCdTe₂ is a small ordered cell, which stands for a crystal whose mixed atoms are usually disordered. Its gap and band edges may differ from a random one's by a few tenths of an eV.", "Nothing tests how far the two crystals would react in time, or whether this interface could be grown. Other faces, endings or oxygen contents can give very different values."], "caution": "Some of these results are doubtful; see the notes after them.", "substrate": {"formula": "HgCdTe2", "space_group": "P-4m2", "lattice_lengths_A": [4.609, 4.609, 6.555], "face": "(100)", "cells_in_the_ending": 1, "outer_planes_before_relaxing": "HgTe, CdTe at 2.3 Å", "on_the_relaxed_bare_face": "each element's outermost atom lies at a depth of 0.0 Å for Te, 0.8 Å for Hg and 2.4 Å for Cd", "hse06_gap_eV": 0.43, "r2scan_rvv10_gap_without_spin_orbit_coupling_eV": 0.29, "spin_orbit_coupling_included": true, "bare_ionisation_energy_eV": 5.21, "bare_electron_affinity_eV": 4.77}, "film": {"formula": "Cu6Sn5", "space_group": "C2/c", "lattice_lengths_A": [10.944, 7.237, 9.824], "face": "(001)", "cells_in_the_ending": 1, "outer_planes_before_relaxing": "Cu, Sn at 0.3 Å, Cu at 0.9 Å, CuSn at 1.4 Å", "on_the_relaxed_bare_face": "each element's outermost atom lies at a depth of 0.0 Å for Sn and 0.1 Å for Cu", "note": "The lattice lengths are the unstrained crystal's, and the bare levels the strained film's.", "bare_work_function_eV": 4.5}, "fit": "3 cells of Cu₆Sn₅(001) on 4 of HgCdTe₂(100), with [1-10] along [001], in 120.8 Å² and 179 atoms; the film is strained by +4.2% and −2.4% in the plane and −0.9% along its normal", "values": {"electron_barrier_eV": -0.12, "hole_barrier_eV": 0.55, "work_of_separation_J_per_m2": 0.81, "shortest_distance_across_A": 2.51, "interface_dipole_eV": -0.16}, "standard_errors": {"work_of_separation_J_per_m2": 0.01, "electron_barrier_eV": 0.2, "hole_barrier_eV": 0.2, "interface_dipole_eV": 0.21, "shortest_distance_across_A": 0.02}, "definitions": {"electron_barrier_eV": "The substrate's conduction edge less the Fermi level.", "hole_barrier_eV": "The Fermi level less the substrate's valence edge.", "work_of_separation_J_per_m2": "The energy to part the interface into two relaxed slabs, with the film still strained.", "shortest_distance_across_A": "The shortest distance between an atom of the substrate and one of the film.", "interface_dipole_eV": "How far joining raises the film's levels against the substrate's, from where a common vacuum level puts them.", "standard_errors": "Rough allowances for tied endings, a field in a slab, charge in r²SCAN's bands or a semimetal's gap on the k-mesh. They aren't statistical, and leave out the method's own error."}, "search": ["the learned potential PET-MAD, with D3's dispersion, relaxed 96 placings of 6 pairs of endings, and has a work of separation of 0.95 J/m² for this one", "HgCdTe₂ ends, before relaxing and in one cell of its face, in HgTe, CdTe at 2.3 Å", "Cu₆Sn₅ ends, before relaxing and in one cell of its face, in Cu, Sn at 0.3 Å, Cu at 0.9 Å, CuSn at 1.4 Å", "HgCdTe₂'s indices are on its ordered cell's axes, and its (100) is the (110) face of its parent zincblende"], "other_endings": ["in the same DFT with Cu₆Sn₅ ending in Cu, CuSn at 0.9 Å, Sn at 1.3 Å, Cu at 2.1 Å, which ranks 0.02 J/m² behind: electron barrier −0.10 eV, hole barrier 0.53 eV, dipole −0.25 eV and work of separation 0.83 J/m², with a bare work function of 4.42 eV for Cu₆Sn₅ and Cu–Te nearest across (its joined cell's furthest atom, of Hg, moved 1.52 Å; less sure, for charge in r²SCAN's own bands, a negative barrier and a rearranged joined cell)", "in the same DFT with HgCdTe₂ ending in CdTe, HgTe at 2.3 Å, which ranks 0.06 J/m² behind: electron barrier −0.19 eV, hole barrier 0.62 eV, dipole +0.01 eV and work of separation 0.75 J/m², with a bare ionisation energy of 5.10 eV for HgCdTe₂ and Cu–Te nearest across (its joined cell's furthest atom, of Cd, moved 0.72 Å; less sure, for charge in r²SCAN's own bands and a negative barrier)", "another pair of endings ties with the first, in this ranking or in the potential's alone, so its values could have come first"], "bonding": "shortest distance across 2.51 Å (Cu–Te, the film's atom first); contacts within 1.17 times their covalent radii and 0.7 Å of both atoms' shortest: Cu–Te 7.4 per nm² at 2.51–3.12 Å, Cu–Hg 5.8 per nm² at 2.54–2.83 Å, Sn–Hg 3.3 per nm² at 2.83–3.15 Å, Sn–Te 1.7 per nm² at 2.89–3.10 Å", "structure": {"cell_A": [[0.0, 6.555, 0.0], [-18.436, 0.0, 0.0], [0.0, 0.0, 50.4]], "symbols": "Cd Te Hg Te Cd Te Hg Te Cd Te Hg Te Cd Te Hg Te Cd Te Hg Te Cd Te Hg Te Cd Te Hg Te Cd Te Hg Te Cd Te Hg Te Cd Te Hg Te Cd Te Hg Te Cd Te Hg Te Cd Te Hg Te Cd Te Hg Te Cd Te Hg Te Cd Te Hg Te Cd Te Hg Te Cd Te Hg Te Cd Te Hg Te Cd Te Hg Te Sn Cu Sn Cu Sn Cu Cu Sn Cu Sn Cu Sn Cu Sn Cu Sn Cu Cu Sn Cu Sn Cu Sn Cu Sn Cu Sn Cu Cu Sn Cu Sn Cu Sn Cu Sn Cu Sn Cu Cu Sn Cu Sn Cu Sn Cu Sn Cu Sn Cu Cu Sn Cu Sn Cu Sn Cu Sn Cu Sn Cu Cu Sn Cu Sn Cu Sn Cu Sn Cu Sn Cu Cu Sn Cu Sn Cu Sn Cu Sn Cu Sn Cu Cu Sn Cu Sn Cu Sn Cu Sn Cu Sn Cu Cu Sn Cu Sn Cu", "substrate_atoms": 80, "positions_from_the_learned_potential_A": [[-11.52, 2.85, 8.1], [-13.82, 1.51, 7.28], [-13.82, 0.12, 9.7], [-11.52, 4.98, 9.87], [-11.52, 3.28, 12.12], [-13.83, 1.65, 12.12], [-13.83, 0.0, 14.43], [-11.52, 4.91, 14.43], [-11.52, 3.28, 16.73], [-13.83, 1.65, 16.73], [-13.83, 0.0, 19.04], [-11.52, 4.91, 19.04], [-11.52, 3.28, 21.34], [-13.83, 1.65, 21.34], [-13.83, 0.0, 23.64], [-11.52, 4.91, 23.64], [-11.62, 3.2, 25.97], [-13.86, 1.49, 26.19], [-14.52, 0.39, 28.95], [-11.11, 5.44, 27.61], [-6.91, 2.85, 8.1], [-9.21, 1.51, 7.28], [-9.22, 0.12, 9.7], [-6.91, 4.98, 9.87], [-6.91, 3.28, 12.12], [-9.22, 1.65, 12.12], [-9.22, 0.0, 14.43], [-6.91, 4.91, 14.43], [-6.91, 3.28, 16.73], [-9.22, 1.65, 16.73], [-9.22, 0.0, 19.04], [-6.91, 4.91, 19.04], [-6.91, 3.28, 21.34], [-9.22, 1.65, 21.34], [-9.22, 0.0, 23.64], [-6.91, 4.91, 23.64], [-6.82, 3.2, 25.77], [-9.18, 1.73, 25.95], [-8.66, 1.46, 28.71], [-6.63, 4.04, 28.49], [-2.3, 2.85, 8.1], [-4.61, 1.51, 7.28], [-4.61, 0.12, 9.7], [-2.3, 4.98, 9.87], [-2.3, 3.28, 12.12], [-4.61, 1.65, 12.12], [-4.61, 0.0, 14.43], [-2.3, 4.91, 14.43], [-2.3, 3.28, 16.73], [-4.61, 1.65, 16.73], [-4.61, 0.0, 19.04], [-2.3, 4.91, 19.04], [-2.3, 3.28, 21.34], [-4.61, 1.65, 21.34], [-4.61, 0.0, 23.64], [-2.3, 4.91, 23.64], [-2.18, 3.38, 25.99], [-4.47, 1.67, 25.85], [-5.54, 0.06, 27.92], [-2.48, 4.33, 28.76], [-16.13, 2.85, 8.1], [-18.43, 1.51, 7.28], [-18.43, 0.12, 9.7], [-16.13, 4.98, 9.87], [-16.13, 3.28, 12.12], [0.0, 1.65, 12.12], [0.0, 0.0, 14.43], [-16.13, 4.91, 14.43], [-16.13, 3.28, 16.73], [0.0, 1.65, 16.73], [0.0, 0.0, 19.04], [-16.13, 4.91, 19.04], [-16.13, 3.28, 21.34], [0.0, 1.65, 21.34], [0.0, 0.0, 23.64], [-16.13, 4.91, 23.64], [-16.02, 3.25, 25.94], [-18.39, 1.65, 25.94], [-1.16, 0.74, 28.36], [-17.01, 5.14, 27.91], [-9.56, 5.67, 43.12], [-12.11, 6.13, 42.66], [-8.73, 2.25, 42.77], [-7.35, 6.43, 41.86], [-11.94, 2.0, 41.75], [-8.49, 4.42, 40.97], [-13.39, 6.52, 40.52], [-11.19, 4.88, 40.53], [-9.82, 2.55, 40.12], [-8.72, 0.14, 39.56], [-11.34, 0.78, 39.24], [-7.81, 3.57, 38.44], [-12.64, 5.5, 38.19], [-11.29, 3.07, 37.92], [-7.81, 5.87, 37.15], [-10.44, 6.5, 36.83], [-9.27, 4.06, 36.24], [-11.86, 4.5, 35.79], [-7.92, 1.7, 35.79], [-10.59, 2.18, 35.34], [-13.25, 2.45, 34.78], [-11.81, 0.18, 34.44], [-10.38, 4.37, 33.65], [-13.07, 4.84, 33.42], [-9.62, 0.92, 33.2], [-8.17, 5.15, 32.42], [-12.84, 0.66, 31.99], [-9.38, 3.08, 31.52], [-8.11, 0.79, 31.09], [-12.03, 3.54, 31.05], [-10.61, 1.15, 30.66], [-9.38, 5.15, 29.91], [-12.2, 5.89, 29.82], [-3.42, 1.3, 43.12], [-5.96, 1.76, 42.66], [-2.58, 4.44, 42.77], [-1.2, 2.06, 41.86], [-5.8, 4.18, 41.75], [-2.35, 0.05, 40.97], [-7.24, 2.15, 40.52], [-5.04, 0.5, 40.53], [-3.68, 4.73, 40.12], [-2.58, 2.33, 39.56], [-5.19, 2.96, 39.24], [-1.66, 5.76, 38.44], [-6.5, 1.13, 38.19], [-5.14, 5.25, 37.92], [-1.66, 1.5, 37.15], [-4.3, 2.13, 36.83], [-3.12, 6.24, 36.24], [-5.72, 0.13, 35.79], [-1.78, 3.88, 35.79], [-4.44, 4.37, 35.34], [-7.1, 4.63, 34.8], [-5.64, 2.38, 34.45], [-4.16, 0.1, 33.71], [-6.93, 0.49, 33.5], [-3.51, 3.21, 33.11], [-2.04, 0.9, 32.31], [-6.71, 2.89, 32.08], [-3.25, 5.43, 31.51], [-1.92, 3.15, 31.08], [-5.88, 5.91, 31.21], [-4.58, 3.64, 30.39], [-3.41, 1.18, 30.0], [-6.06, 1.73, 29.82], [-15.71, 3.49, 43.12], [-18.25, 3.95, 42.66], [-14.87, 0.07, 42.77], [-13.49, 4.24, 41.86], [-18.09, 6.37, 41.75], [-14.64, 2.23, 40.97], [-1.1, 4.33, 40.52], [-17.33, 2.69, 40.53], [-15.97, 0.36, 40.12], [-14.87, 4.51, 39.56], [-17.48, 5.15, 39.24], [-13.95, 1.39, 38.44], [-0.35, 3.31, 38.19], [-17.44, 0.88, 37.92], [-13.95, 3.69, 37.15], [-16.59, 4.32, 36.83], [-15.41, 1.87, 36.24], [-18.01, 2.31, 35.79], [-14.07, 6.07, 35.79], [-16.73, 6.55, 35.34], [-0.98, 0.3, 34.73], [-17.95, 4.57, 34.45], [-16.51, 2.2, 33.63], [-0.75, 2.71, 33.39], [-15.78, 5.26, 33.11], [-14.31, 2.96, 32.38], [-0.55, 5.19, 32.05], [-15.49, 0.93, 31.52], [-14.27, 5.14, 30.98], [-18.12, 1.51, 30.96], [-16.83, 5.65, 30.56], [-15.66, 3.18, 29.83], [-18.41, 3.85, 29.69]], "relaxed_positions_A": [[-11.52, 2.85, 8.1], [-13.82, 1.51, 7.28], [-13.82, 0.12, 9.7], [-11.52, 4.98, 9.87], [-11.52, 3.28, 12.12], [-13.83, 1.65, 12.12], [-13.83, 0.0, 14.43], [-11.52, 4.91, 14.43], [-11.52, 3.28, 16.73], [-13.83, 1.65, 16.73], [-13.83, 0.0, 19.04], [-11.52, 4.91, 19.04], [-11.52, 3.28, 21.34], [-13.83, 1.65, 21.34], [-13.83, 0.0, 23.64], [-11.52, 4.91, 23.64], [-11.64, 3.2, 26.01], [-13.86, 1.48, 26.17], [-14.52, 0.38, 28.94], [-11.13, 5.46, 27.61], [-6.91, 2.85, 8.1], [-9.21, 1.51, 7.28], [-9.22, 0.12, 9.7], [-6.91, 4.98, 9.87], [-6.91, 3.28, 12.12], [-9.22, 1.65, 12.12], [-9.22, 0.0, 14.43], [-6.91, 4.91, 14.43], [-6.91, 3.28, 16.73], [-9.22, 1.65, 16.73], [-9.22, 0.0, 19.04], [-6.91, 4.91, 19.04], [-6.91, 3.28, 21.34], [-9.22, 1.65, 21.34], [-9.22, 0.0, 23.64], [-6.91, 4.91, 23.64], [-6.77, 3.18, 25.78], [-9.17, 1.75, 25.93], [-8.62, 1.41, 28.68], [-6.59, 4.03, 28.53], [-2.3, 2.85, 8.1], [-4.61, 1.51, 7.28], [-4.61, 0.12, 9.7], [-2.3, 4.98, 9.87], [-2.3, 3.28, 12.12], [-4.61, 1.65, 12.12], [-4.61, 0.0, 14.43], [-2.3, 4.91, 14.43], [-2.3, 3.28, 16.73], [-4.61, 1.65, 16.73], [-4.61, 0.0, 19.04], [-2.3, 4.91, 19.04], [-2.3, 3.28, 21.34], [-4.61, 1.65, 21.34], [-4.61, 0.0, 23.64], [-2.3, 4.91, 23.64], [-2.14, 3.4, 26.01], [-4.42, 1.66, 25.82], [-5.69, 0.15, 27.85], [-2.42, 4.34, 28.76], [-16.13, 2.85, 8.1], [-18.43, 1.51, 7.28], [-18.43, 0.12, 9.7], [-16.13, 4.98, 9.87], [-16.13, 3.28, 12.12], [0.0, 1.65, 12.12], [0.0, 0.0, 14.43], [-16.13, 4.91, 14.43], [-16.13, 3.28, 16.73], [0.0, 1.65, 16.73], [0.0, 0.0, 19.04], [-16.13, 4.91, 19.04], [-16.13, 3.28, 21.34], [0.0, 1.65, 21.34], [0.0, 0.0, 23.64], [-16.13, 4.91, 23.64], [-15.99, 3.26, 25.95], [-18.37, 1.67, 25.9], [-1.13, 0.83, 28.36], [-16.99, 5.16, 27.91], [-9.58, 5.69, 43.16], [-12.12, 6.15, 42.7], [-8.74, 2.27, 42.81], [-7.36, 6.44, 41.9], [-11.96, 2.01, 41.79], [-8.51, 4.43, 41.01], [-13.41, 6.53, 40.56], [-11.2, 4.89, 40.57], [-9.84, 2.56, 40.16], [-8.74, 0.16, 39.6], [-11.35, 0.79, 39.28], [-7.82, 3.58, 38.48], [-12.66, 5.51, 38.23], [-11.31, 3.08, 37.96], [-7.82, 5.88, 37.18], [-10.46, 6.51, 36.87], [-9.28, 4.07, 36.28], [-11.88, 4.51, 35.83], [-7.94, 1.71, 35.83], [-10.6, 2.2, 35.38], [-13.26, 2.46, 34.82], [-11.83, 0.18, 34.47], [-10.39, 4.35, 33.67], [-13.09, 4.84, 33.45], [-9.65, 0.92, 33.21], [-8.17, 5.14, 32.44], [-12.84, 0.65, 32.0], [-9.4, 3.08, 31.53], [-8.14, 0.81, 31.1], [-12.07, 3.5, 31.02], [-10.61, 1.12, 30.64], [-9.39, 5.16, 29.9], [-12.21, 5.9, 29.83], [-3.43, 1.32, 43.16], [-5.98, 1.78, 42.7], [-2.6, 4.45, 42.81], [-1.22, 2.07, 41.9], [-5.81, 4.2, 41.79], [-2.36, 0.06, 41.01], [-7.26, 2.16, 40.56], [-5.06, 0.52, 40.57], [-3.69, 4.74, 40.16], [-2.59, 2.34, 39.6], [-5.21, 2.97, 39.28], [-1.68, 5.77, 38.48], [-6.51, 1.14, 38.23], [-5.16, 5.26, 37.96], [-1.68, 1.51, 37.18], [-4.31, 2.14, 36.87], [-3.14, 6.25, 36.28], [-5.73, 0.14, 35.83], [-1.79, 3.9, 35.83], [-4.46, 4.38, 35.38], [-7.12, 4.65, 34.83], [-5.65, 2.39, 34.49], [-4.18, 0.11, 33.74], [-6.95, 0.5, 33.52], [-3.51, 3.21, 33.13], [-2.03, 0.9, 32.33], [-6.71, 2.89, 32.1], [-3.27, 5.41, 31.56], [-1.94, 3.14, 31.08], [-5.9, 5.89, 31.19], [-4.54, 3.6, 30.39], [-3.42, 1.11, 30.01], [-6.07, 1.72, 29.85], [-15.72, 3.5, 43.16], [-18.27, 3.96, 42.7], [-14.89, 0.08, 42.81], [-13.51, 4.26, 41.9], [-18.1, 6.38, 41.79], [-14.65, 2.24, 41.01], [-1.12, 4.35, 40.56], [-17.35, 2.7, 40.57], [-15.98, 0.37, 40.16], [-14.88, 4.53, 39.6], [-17.5, 5.16, 39.28], [-13.97, 1.4, 38.48], [-0.37, 3.32, 38.23], [-17.45, 0.89, 37.96], [-13.97, 3.7, 37.18], [-16.6, 4.33, 36.87], [-15.43, 1.88, 36.28], [-18.02, 2.33, 35.83], [-14.09, 6.08, 35.83], [-16.75, 6.57, 35.38], [-1.0, 0.31, 34.76], [-17.96, 4.58, 34.47], [-16.51, 2.21, 33.67], [-0.76, 2.71, 33.43], [-15.79, 5.27, 33.14], [-14.31, 2.94, 32.41], [-0.56, 5.17, 32.06], [-15.5, 0.91, 31.54], [-14.29, 5.12, 31.0], [-18.13, 1.49, 30.95], [-16.8, 5.61, 30.59], [-15.65, 3.14, 29.85], [-18.4, 3.86, 29.67]], "largest_force_eV_per_A": 0.022}, "notes_on_the_results": {"warnings": ["The Fermi level has reached r²SCAN's own conduction band, whose carriers hold it back, so the barriers are less sure. The edges are read just behind the relaxed atoms.", "A negative barrier's size isn't reliable, since the edges were corrected after the charge had settled, and the k-mesh misses the band's extremum. It means that there is little or no barrier, and that the other is about the gap.", "The joined cell has rearranged, moving an atom of Hg in HgCdTe₂ by 1.6 Å, and another search could end elsewhere.", "The crystals have begun to react or mix, and the values include that. These atoms have lost at least half of their shortest bonds to their own crystal, and are bonded to the other: 1 Te of HgCdTe₂ (from Hg to Cu)."]}, "run_times": ["structure search with the learned potential PET-MAD and D3 (179 atoms): 785 s on 16 vCPUs (AMD EPYC).", "r²SCAN+rVV10 potentials and edges of a bulk crystal in our DFT code (4 atoms): 4 s on 16 vCPUs (AMD EPYC).", "HSE06 band edges of a bulk crystal in our DFT code (4 atoms): 8 s on 16 vCPUs (AMD EPYC).", "r²SCAN+rVV10 relaxation of a slab in our DFT code, 3 runs (179 atoms): 624 to 1,232 s each on 60 vCPUs (AMD EPYC, Intel Xeon).", "r²SCAN+rVV10 single point of a slab in our DFT code, 3 runs (179 atoms): 298 to 580 s each on 60 vCPUs (AMD EPYC, Intel Xeon).", "r²SCAN+rVV10 relaxation of a slab in our DFT code, 4 runs (80 to 99 atoms): 214 to 572 s each on 16 vCPUs (AMD EPYC).", "r²SCAN+rVV10 single point of a slab in our DFT code, 4 runs (80 to 99 atoms): 151 to 352 s each on 16 vCPUs (AMD EPYC, Intel Xeon)."]}